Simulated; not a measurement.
{"subject": "Diffusion of Rh's own atoms along the Σ5 (210)[001] symmetric tilt boundary of Rh (fcc)", "series": ["Solutes and the host's own atoms diffusing along the Σ5 (210)[001] symmetric tilt boundary of Rh (fcc), in which the moving element changes", "Diffusion of the host's own atoms along grain boundaries of Rh (fcc), in which the boundary changes", "Diffusion of the host's own atoms along the Σ5 (210)[001] symmetric tilt boundary of metals, in which the host changes"], "method": "Plane-wave PAW r²SCAN, at a cutoff of 450 eV, with no spin–orbit coupling, zero-point energy, tunnelling or entropy. The periodic cell has 150 sites and one defect, 8.5 Å from its images. Its size is fixed, as are the atoms at its second boundary, 13.1 Å away. The perfect crystal's cell has 108 sites, and meshes that are about as dense. A learned potential proposed the defect's forms and the hops between them, some of several atoms at once, within about 4.5 Å of the boundary. An optimiser of ours then relaxed on r²SCAN's forces the forms that might be lowest, and the forms and saddles of the lowest routes, aiming at 0.03 eV/Å, on 5 k-points and with a Gaussian smearing of 0.25 eV. Those runs had no spin. Each relaxed hop was traced from end to end, in steps that move no atom by more than about 1 Å, so a short one may have no points but its ends and its top. No frequencies were calculated. Each energy is a single point on 25 k-points, with a search for lower electronic states, extrapolated from a smearing of 0.15 eV. There the program solves a few k-points and interpolates to the rest, and the search's trials take a coarser mesh. The other methods are such single points on r²SCAN's deciding structures, on 25 k-points, scaled to their own volume of Rh: PBEsol (360 eV, lengths × 0.9943) and RPBE (360 eV, lengths × 1.0142). Lengths, charges and moments are r²SCAN's. A route is a chain of hops that carries the defect on without end, at least partly along the named direction, and its migration barrier is its highest point over that defect's lowest form. An activation energy adds the cost of forming that defect, with the host's atoms taken from or given to the perfect crystal.", "known_errors": "In random cases without a gap, a second search, twice as hard and on another potential, changed the easiest direction's value by 0.03 eV on average (2% of the mean value), and by over 0.1 eV in 4 of 32, and the other direction's by 0.02 eV on average (1% of the mean value), and by over 0.1 eV in 3 of 32. In tests, mostly of metals' grain boundaries, a new search in a cell of about twice the area changed the easiest direction's value by 0.15 eV on average (8% of the mean value), and by over 0.1 eV in 7 of 12, and the other direction's by 0.13 eV on average (6% of the mean value), and by over 0.1 eV in 3 of 11. One ordered boundary or interface at 0 K isn't a real one, which is more disordered and has many routes.", "lab_check": "This sort missed its lab check, of activation energies in metals. Differences between guests in one metal were off by 0.41 eV, or 148% of their measured size. Differences between metals' self-diffusion were off by 0.50 eV, or 54% of their measured size. Most guests' measurements are of the triple product, which includes segregation, and were compared with the route's top over the guest in the perfect crystal. The median of three of our higher-energy boundaries stood for a polycrystal. Each was taken in its easiest direction, though a real polycrystal needs the harder ones too.", "clean_boundary": {"method": "r²SCAN", "crystal": "fcc", "sigma": 5, "disorientation_deg": 36.87, "energy_J_m2": 1.457, "excess_volume_A": 0.38, "work_of_separation_J_m2": 4.15, "roomiest_hole_radius_A": 2.2, "roomiest_hole_radius_in_the_bulk_A": 1.9, "repeat_in_coincidence_cells": 1, "found_by": "A search of 1,798 trials on interatomic potentials, ranked by the learned PET-MAD, varied the grains' slide, the boundary's number of atoms and its repeat, at the crystal's composition. r²SCAN relaxed the lowest candidates, and this is the lowest of those that ended soundly, or the simplest that ties with it."}, "in_the_perfect_crystal": [{"defect": "the Rh vacancy", "searched": {"PET-MAD": {"starts": 5, "forms": 1, "paths": 1}, "r²SCAN": {"forms": 1, "paths": 1}}, "forms": [{"form": "A", "emptiest_Rh_site_before_it_was_emptied": {"neighbours_A": {"Rh": [2.69, 2.69, 2.69, 2.69, 2.69, 2.69, 2.69, 2.69, 2.69, 2.69, 2.69, 2.69]}, "next_atom_beyond_those_A": 3.8, "Voronoi_volume_A3": 13.7}, "nearest_atom_to_that_site_now_A": 2.64, "over_the_lowest_form_eV": {"r²SCAN": 0.0}}], "formation_energy_eV": {"r²SCAN": 1.81, "PBEsol": 2.05, "RPBE": 1.69}, "main_hops": [{"hop": 1, "between_forms": ["A", "A"], "atoms_that_move_A": [["Rh", 2.6]], "Rh_at_the_top": {"neighbours_A": {"Rh": [2.46, 2.46, 2.46, 2.46, 2.9, 2.9, 2.9, 2.9]}, "next_atom_beyond_those_A": 3.53, "Voronoi_volume_A3": 17.2, "Bader_charge_e": 0.08}, "top_over_its_two_ends_eV": {"r²SCAN": [1.89, 1.89]}, "top_over_the_lowest_form_eV": {"r²SCAN": 1.89}}], "lowest_route_in_any_direction": {"hops_in_a_repeat": 1, "repeat_A": 2.69, "highest_hop": 1, "migration_barrier_eV": {"r²SCAN": 1.89, "PBEsol": 2.03, "RPBE": 1.74}}}, {"defect": "the Rh interstitial", "searched": {"PET-MAD": {"starts": 40, "forms": 3, "paths": 820}, "r²SCAN": {"forms": 3, "paths": 1, "further_tops_looked_at": 4}}, "forms": [{"form": "A", "Rh_atom_farthest_off_a_site": {"neighbours_A": {"Rh": [2.32, 2.32, 2.32, 2.32, 2.32, 2.32]}, "next_atom_beyond_those_A": 3.26, "Voronoi_volume_A3": 12.1, "from_the_nearest_Rh_site_A": 1.9, "Bader_charge_e": -0.0}, "host_atoms_well_off_their_sites": 1, "over_the_lowest_form_eV": {"r²SCAN": 0.0}}, {"form": "B", "Rh_atom_farthest_off_a_site": {"neighbours_A": {"Rh": [2.17, 2.36, 2.36, 2.37, 2.37, 2.73, 2.86, 2.87, 2.88, 2.88]}, "next_atom_beyond_those_A": 3.76, "Voronoi_volume_A3": 12.3, "from_the_nearest_Rh_site_A": 1.09, "Bader_charge_e": -0.01}, "host_atoms_well_off_their_sites": 2, "over_the_lowest_form_eV": {"r²SCAN": 0.24}}], "formation_energy_eV": {"r²SCAN": 6.5, "PBEsol": 7.09, "RPBE": 6.0}, "main_hops": [{"hop": 1, "between_forms": ["B", "A"], "atoms_that_move_A": [["Rh", 0.82]], "Rh_at_the_top": {"neighbours_A": {"Rh": [2.18, 2.33, 2.34, 2.34, 2.35, 2.58]}, "next_atom_beyond_those_A": 2.95, "Voronoi_volume_A3": 12.1, "Bader_charge_e": -0.0}, "top_over_its_two_ends_eV": {"r²SCAN": [0.02, 0.26]}, "top_over_the_lowest_form_eV": {"r²SCAN": 0.26}}], "lowest_route_in_any_direction": {"hops_in_a_repeat": 2, "repeat_A": 3.8, "highest_hop": 1, "migration_barrier_eV": {"r²SCAN": 0.26, "PBEsol": 0.18, "RPBE": 0.2}}}], "at_the_boundary": [{"defect": "the Rh vacancy", "searched": {"PET-MAD": {"starts": 43, "forms": 11, "paths": 45}, "r²SCAN": {"forms": 9, "paths": 4, "further_tops_looked_at": 1}}, "forms": [{"form": "A", "emptiest_Rh_site_before_it_was_emptied": {"height_A": 1.15, "neighbours_A": {"Rh": [2.37, 2.58, 2.58, 2.6, 2.6, 2.65, 2.65, 2.78, 2.78, 2.85]}, "next_atom_beyond_those_A": 3.63, "Voronoi_volume_A3": 14.3}, "nearest_atom_to_that_site_now_A": 2.09, "over_the_lowest_form_eV": {"r²SCAN": 0.0}}, {"form": "B", "emptiest_Rh_site_before_it_was_emptied": {"height_A": 1.22, "neighbours_A": {"Rh": [2.37, 2.59, 2.59, 2.6, 2.61, 2.64, 2.64, 2.79, 2.83, 2.83]}, "next_atom_beyond_those_A": 3.64, "Voronoi_volume_A3": 14.4}, "nearest_atom_to_that_site_now_A": 2.08, "over_the_lowest_form_eV": {"r²SCAN": 0.01}}, {"form": "C", "emptiest_Rh_site_before_it_was_emptied": {"height_A": 3.66, "neighbours_A": {"Rh": [2.6, 2.66, 2.66, 2.67, 2.67, 2.67, 2.68, 2.69, 2.72, 2.72, 2.74, 2.74]}, "next_atom_beyond_those_A": 3.75, "Voronoi_volume_A3": 13.7}, "nearest_atom_to_that_site_now_A": 2.45, "over_the_lowest_form_eV": {"r²SCAN": 0.32}}, {"form": "D", "emptiest_Rh_site_before_it_was_emptied": {"height_A": 3.58, "neighbours_A": {"Rh": [2.6, 2.66, 2.66, 2.67, 2.67, 2.68, 2.68, 2.69, 2.71, 2.71, 2.74, 2.74]}, "next_atom_beyond_those_A": 3.75, "Voronoi_volume_A3": 13.7}, "nearest_atom_to_that_site_now_A": 2.44, "over_the_lowest_form_eV": {"r²SCAN": 0.34}}, {"form": "E", "emptiest_Rh_site_before_it_was_emptied": {"height_A": 2.7, "neighbours_A": {"Rh": [2.58, 2.58, 2.67, 2.67, 2.68, 2.69, 2.71, 2.71, 2.71, 2.71, 2.71, 2.86]}, "next_atom_beyond_those_A": 3.77, "Voronoi_volume_A3": 13.7}, "nearest_atom_to_that_site_now_A": 2.37, "over_the_lowest_form_eV": {"r²SCAN": 0.37}}, {"form": "F", "emptiest_Rh_site_before_it_was_emptied": {"height_A": 2.78, "neighbours_A": {"Rh": [2.59, 2.59, 2.67, 2.67, 2.67, 2.69, 2.7, 2.71, 2.71, 2.72, 2.72, 2.88]}, "next_atom_beyond_those_A": 3.76, "Voronoi_volume_A3": 13.8}, "nearest_atom_to_that_site_now_A": 2.37, "over_the_lowest_form_eV": {"r²SCAN": 0.4}}, {"form": "G", "emptiest_Rh_site_before_it_was_emptied": {"height_A": 1.79, "neighbours_A": {"Rh": [2.6, 2.65, 2.65, 2.71, 2.71, 2.71, 2.73, 2.74, 2.74, 2.77, 2.77]}, "next_atom_beyond_those_A": 3.66, "Voronoi_volume_A3": 15.0}, "nearest_atom_to_that_site_now_A": 2.41, "over_the_lowest_form_eV": {"r²SCAN": 0.53}}, {"form": "H", "emptiest_Rh_site_before_it_was_emptied": {"height_A": 1.87, "neighbours_A": {"Rh": [2.61, 2.64, 2.64, 2.7, 2.71, 2.71, 2.73, 2.74, 2.74, 2.76, 2.76]}, "next_atom_beyond_those_A": 3.66, "Voronoi_volume_A3": 15.0}, "nearest_atom_to_that_site_now_A": 2.43, "over_the_lowest_form_eV": {"r²SCAN": 0.58}}], "formation_energy_eV": {"r²SCAN": 1.21, "PBEsol": 1.29, "RPBE": 1.08}, "main_hops": [{"hop": 1, "between_forms": ["A", "G"], "atoms_that_move_A": [["Rh", 2.61]], "Rh_at_the_top": {"height_A": 1.14, "neighbours_A": {"Rh": [2.42, 2.5, 2.53, 2.6, 2.77, 2.77]}, "next_atom_beyond_those_A": 3.16, "Voronoi_volume_A3": 17.7, "Bader_charge_e": 0.04}, "top_over_its_two_ends_eV": {"r²SCAN": [0.93, 0.4]}, "top_over_the_lowest_form_eV": {"r²SCAN": 0.93}}, {"hop": 2, "between_forms": ["A", "G"], "atoms_that_move_A": [["Rh", 2.37]], "Rh_at_the_top": {"height_A": 1.29, "neighbours_A": {"Rh": [2.47, 2.47, 2.55, 2.55, 2.56]}, "next_atom_beyond_those_A": 2.98, "Voronoi_volume_A3": 17.8, "Bader_charge_e": 0.03}, "top_over_its_two_ends_eV": {"r²SCAN": [1.25, 0.73]}, "top_over_the_lowest_form_eV": {"r²SCAN": 1.25}}], "lowest_route_along_[001]": {"hops_in_a_repeat": 2, "repeat_A": {"[001]": 3.8, "[1-20]": 0.0}, "highest_hop": 1, "migration_barrier_eV": {"r²SCAN": 0.93, "PBEsol": 1.02, "RPBE": 0.86}}, "lowest_route_along_[1-20]": {"hops_in_a_repeat": 2, "repeat_A": {"[001]": 1.9, "[1-20]": 4.25}, "highest_hop": 2, "migration_barrier_eV": {"r²SCAN": 1.25, "PBEsol": 1.38, "RPBE": 1.16}}}, {"defect": "the Rh interstitial", "searched": {"PET-MAD": {"starts": 88, "forms": 7, "paths": 235}, "r²SCAN": {"forms": 6, "paths": 2, "further_tops_looked_at": 4}}, "forms": [{"form": "A", "Rh_atom_farthest_off_a_site": {"height_A": 0.09, "neighbours_A": {"Rh": [2.36, 2.38, 2.49, 2.49, 2.51, 2.51, 2.58, 2.7, 2.7]}, "next_atom_beyond_those_A": 3.06, "Voronoi_volume_A3": 12.6, "from_the_nearest_Rh_site_A": 2.06, "Bader_charge_e": -0.05}, "host_atoms_well_off_their_sites": 1, "over_the_lowest_form_eV": {"r²SCAN": 0.0}}, {"form": "B", "Rh_atom_farthest_off_a_site": {"height_A": 0.06, "neighbours_A": {"Rh": [2.33, 2.43, 2.45, 2.55, 2.55, 2.56, 2.59, 2.7, 2.8]}, "next_atom_beyond_those_A": 3.12, "Voronoi_volume_A3": 13.0, "from_the_nearest_Rh_site_A": 2.01, "Bader_charge_e": -0.03}, "host_atoms_well_off_their_sites": 2, "over_the_lowest_form_eV": {"r²SCAN": 0.68}}, {"form": "C", "Rh_atom_farthest_off_a_site": {"height_A": 0.11, "neighbours_A": {"Rh": [2.33, 2.45, 2.46, 2.55, 2.56, 2.56, 2.57, 2.67, 2.78]}, "next_atom_beyond_those_A": 3.06, "Voronoi_volume_A3": 13.0, "from_the_nearest_Rh_site_A": 2.0, "Bader_charge_e": -0.02}, "host_atoms_well_off_their_sites": 4, "over_the_lowest_form_eV": {"r²SCAN": 0.95}}, {"form": "D", "Rh_atom_farthest_off_a_site": {"height_A": 0.04, "neighbours_A": {"Rh": [2.27, 2.36, 2.36, 2.53, 2.54, 2.74, 2.8, 2.81]}, "next_atom_beyond_those_A": 3.22, "Voronoi_volume_A3": 14.3, "from_the_nearest_Rh_site_A": 1.22, "Bader_charge_e": 0.02}, "host_atoms_well_off_their_sites": 2, "over_the_lowest_form_eV": {"r²SCAN": 1.02}}, {"form": "E", "Rh_atom_farthest_off_a_site": {"height_A": 0.56, "neighbours_A": {"Rh": [2.49, 2.52, 2.62, 2.63, 2.67, 2.69, 2.7, 2.71, 2.72, 2.82]}, "next_atom_beyond_those_A": 3.5, "Voronoi_volume_A3": 14.6, "from_the_nearest_Rh_site_A": 1.5, "Bader_charge_e": -0.0}, "host_atoms_well_off_their_sites": 6, "over_the_lowest_form_eV": {"r²SCAN": 2.07}}, {"form": "F", "Rh_atom_farthest_off_a_site": {"height_A": 1.06, "neighbours_A": {"Rh": [2.17, 2.36, 2.4, 2.4, 2.49, 2.68, 2.69, 2.87]}, "next_atom_beyond_those_A": 3.33, "Voronoi_volume_A3": 13.5, "from_the_nearest_Rh_site_A": 1.13, "Bader_charge_e": 0.01}, "host_atoms_well_off_their_sites": 2, "over_the_lowest_form_eV": {"r²SCAN": 3.21}}], "formation_energy_eV": {"r²SCAN": 1.21, "PBEsol": 1.26, "RPBE": 1.08}, "main_hops": [{"hop": 1, "between_forms": ["A", "A"], "atoms_that_move_A": [["Rh", 2.17], ["Rh", 2.17]], "Rh_at_the_top": {"height_A": 0.57, "neighbours_A": {"Rh": [2.37, 2.42, 2.5, 2.56, 2.57, 2.66, 2.71, 2.74]}, "next_atom_beyond_those_A": 3.08, "Voronoi_volume_A3": 14.2, "Bader_charge_e": -0.01}, "top_over_its_two_ends_eV": {"r²SCAN": [0.76, 0.76]}, "top_over_the_lowest_form_eV": {"r²SCAN": 0.76}}, {"hop": 2, "between_forms": ["A", "A"], "atoms_that_move_A": [["Rh", 2.54], ["Rh", 2.38]], "Rh_at_the_top": {"height_A": 0.04, "neighbours_A": {"Rh": [2.33, 2.36, 2.36, 2.47, 2.48]}, "next_atom_beyond_those_A": 2.91, "Voronoi_volume_A3": 15.0, "Bader_charge_e": 0.06}, "top_over_its_two_ends_eV": {"r²SCAN": [1.12, 1.12]}, "top_over_the_lowest_form_eV": {"r²SCAN": 1.12}}], "lowest_route_along_[001]": {"hops_in_a_repeat": 1, "repeat_A": {"[001]": 3.8, "[1-20]": 0.0}, "highest_hop": 1, "migration_barrier_eV": {"r²SCAN": 0.76, "PBEsol": 0.84, "RPBE": 0.72}}, "lowest_route_along_[1-20]": {"hops_in_a_repeat": 1, "repeat_A": {"[001]": 1.9, "[1-20]": 4.25}, "highest_hop": 2, "migration_barrier_eV": {"r²SCAN": 1.12, "PBEsol": 1.24, "RPBE": 1.03}}}], "result": {"in the perfect crystal": {"carried_in_r²SCAN_by": "the Rh vacancy", "activation_energy_eV": {"r²SCAN": 3.7, "PBEsol": 4.07, "RPBE": 3.44}}, "along [001]": {"carried_in_r²SCAN_by": "the Rh interstitial", "activation_energy_eV": {"r²SCAN": 1.97, "PBEsol": 2.1, "RPBE": 1.8}}, "along [1-20]": {"carried_in_r²SCAN_by": "the Rh interstitial", "activation_energy_eV": {"r²SCAN": 2.33, "PBEsol": 2.51, "RPBE": 2.11}}, "easiest_direction_less_the_perfect_crystal_eV": {"r²SCAN": -1.74, "PBEsol": -1.97, "RPBE": -1.64}, "agreement": "The methods agree on the sign. In r²SCAN, PBEsol and RPBE the activation energy is lower along the boundary. They span 0.33 eV, or 17% of the largest.", "log10_rates": {"about": "The common logarithm of (kT/h) exp(−E/kT), per second, with that activation energy as E. The prefactor is assumed, and entropies and correlation are left out, so it may be off by a few powers of ten.", "at_100_C": {"easiest direction": {"r²SCAN": -13.7, "PBEsol": -15.5, "RPBE": -11.4, "spread": 4.1}, "perfect crystal": {"r²SCAN": -37.1, "PBEsol": -42.1, "RPBE": -33.6, "spread": 8.5}}, "at_400_C": {"easiest direction": {"r²SCAN": -1.6, "PBEsol": -2.6, "RPBE": -0.3, "spread": 2.3}, "perfect crystal": {"r²SCAN": -14.6, "PBEsol": -17.3, "RPBE": -12.6, "spread": 4.7}}}}, "structures": {"of": "the Rh interstitial, at the boundary, relaxed in r²SCAN", "cell_A": [[9.5016, -4.2492, 0.0], [0.0, 8.4984, 0.0], [0.0, 0.0, 26.248]], "boundary_at_z_A": 13.12, "symbols": "Rh Rh Rh Rh Rh Rh Rh Rh Rh Rh Rh Rh Rh Rh Rh Rh Rh Rh Rh Rh Rh Rh Rh Rh Rh Rh Rh Rh Rh Rh Rh Rh Rh Rh Rh Rh Rh Rh Rh Rh Rh Rh Rh Rh Rh Rh Rh Rh Rh Rh Rh Rh Rh Rh Rh Rh Rh Rh Rh Rh Rh Rh Rh Rh Rh Rh Rh Rh Rh Rh Rh Rh Rh Rh Rh Rh Rh Rh Rh Rh Rh Rh Rh Rh Rh Rh Rh Rh Rh Rh Rh Rh Rh Rh Rh Rh Rh Rh Rh Rh Rh Rh Rh Rh Rh Rh Rh Rh Rh Rh Rh Rh Rh Rh Rh Rh Rh Rh Rh Rh Rh Rh Rh Rh Rh Rh Rh Rh Rh Rh Rh Rh Rh Rh Rh Rh Rh Rh Rh Rh Rh Rh Rh Rh Rh Rh Rh Rh Rh Rh Rh", "lowest_form_A": [[0.95, 2.61, 1.15], [2.85, 0.88, 1.79], [2.85, 0.83, 24.38], [0.95, 2.54, 25.02], [0.95, 0.02, 26.21], [4.75, 2.61, 1.15], [6.65, 0.88, 1.79], [6.65, 0.83, 24.38], [4.75, 2.54, 25.02], [4.75, 0.02, 26.21], [2.85, 6.86, 1.15], [4.75, 5.13, 1.79], [4.75, 5.08, 24.38], [2.85, 6.79, 25.02], [2.85, 4.27, 26.21], [8.55, 2.61, 1.15], [10.45, 0.88, 1.79], [10.45, 0.83, 24.38], [8.55, 2.54, 25.02], [8.55, 0.02, 26.21], [6.65, 6.86, 1.15], [8.55, 5.13, 1.79], [8.55, 5.08, 24.38], [6.65, 6.79, 25.02], [6.65, 4.27, 26.21], [-0.95, 3.44, 2.68], [0.95, 1.72, 3.55], [2.85, 0.03, 4.35], [-0.95, 2.59, 5.22], [0.95, 0.91, 6.05], [0.95, 3.45, 6.89], [2.84, 1.77, 7.75], [0.95, 0.08, 8.55], [0.95, 2.63, 9.45], [2.87, 0.91, 10.29], [-0.96, 3.44, 11.24], [0.95, 1.72, 11.89], [0.95, 4.06, 13.16], [0.95, 1.58, 14.29], [-0.96, 3.3, 14.96], [2.86, 0.79, 15.87], [0.95, 2.5, 16.73], [2.85, 1.66, 18.41], [0.95, 3.35, 19.28], [0.95, 0.81, 20.11], [-0.95, 2.5, 20.95], [0.95, 4.2, 21.8], [0.95, 1.64, 22.61], [-0.95, 3.37, 23.49], [2.85, 3.44, 2.68], [4.75, 1.72, 3.56], [6.65, 0.04, 4.36], [2.85, 2.59, 5.22], [4.74, 0.89, 6.09], [4.75, 3.46, 6.89], [6.64, 1.75, 7.76], [4.74, 0.05, 8.6], [4.74, 2.62, 9.43], [6.62, 0.88, 10.27], [2.86, 3.44, 11.24], [4.75, 1.73, 11.89], [4.77, 4.21, 13.11], [4.75, 1.59, 14.28], [2.87, 3.31, 14.96], [6.62, 0.77, 15.88], [4.75, 2.5, 16.73], [2.85, 4.19, 17.53], [6.65, 1.64, 18.4], [4.75, 3.35, 19.27], [4.75, 0.79, 20.07], [2.85, 2.5, 20.95], [4.75, 4.2, 21.8], [4.75, 1.64, 22.6], [2.85, 3.37, 23.49], [0.95, 7.68, 2.68], [2.85, 5.96, 3.57], [4.75, 4.28, 4.36], [0.95, 6.83, 5.23], [2.85, 5.14, 6.11], [2.84, 7.7, 6.87], [4.76, 6.0, 7.76], [2.84, 4.31, 8.65], [2.86, 6.87, 9.41], [4.79, 5.13, 10.27], [0.95, 7.79, 10.98], [3.04, 5.96, 11.88], [2.9, 8.5, 13.05], [2.94, 5.8, 14.32], [0.95, 7.63, 15.2], [4.78, 5.01, 15.88], [2.86, 6.75, 16.76], [0.95, 8.46, 17.61], [4.76, 5.89, 18.4], [2.85, 7.6, 19.29], [2.85, 5.04, 20.06], [0.95, 6.74, 20.94], [2.85, 8.45, 21.81], [2.85, 5.89, 22.6], [0.95, 7.62, 23.49], [6.65, 3.44, 2.68], [8.55, 1.71, 3.57], [10.45, 0.04, 4.36], [6.65, 2.58, 5.23], [8.55, 0.89, 6.11], [8.56, 3.45, 6.87], [10.45, 1.75, 7.78], [8.56, 0.06, 8.65], [8.54, 2.62, 9.41], [10.45, 0.89, 10.37], [6.62, 3.45, 11.2], [8.36, 1.71, 11.88], [8.5, 4.25, 13.05], [8.46, 1.55, 14.32], [6.64, 3.32, 14.95], [10.45, 2.39, 13.04], [8.54, 2.5, 16.76], [6.66, 4.19, 17.56], [10.45, 1.64, 18.41], [8.56, 3.35, 19.29], [8.55, 0.79, 20.06], [6.65, 2.49, 20.94], [8.55, 4.2, 21.81], [8.55, 1.64, 22.6], [6.65, 3.37, 23.49], [4.75, 7.69, 2.68], [6.65, 5.96, 3.56], [8.55, 4.28, 4.35], [4.75, 6.83, 5.23], [6.66, 5.14, 6.09], [6.66, 7.7, 6.89], [8.56, 6.02, 7.75], [6.67, 4.3, 8.6], [6.66, 6.86, 9.43], [8.54, 5.16, 10.3], [4.79, 7.7, 11.2], [6.65, 5.97, 11.89], [6.64, 8.46, 13.11], [6.65, 5.84, 14.28], [4.76, 7.57, 14.95], [8.54, 5.03, 15.87], [6.65, 6.74, 16.73], [4.74, 8.44, 17.56], [8.55, 5.9, 18.41], [6.65, 7.6, 19.27], [6.66, 5.04, 20.07], [4.75, 6.74, 20.94], [6.65, 8.45, 21.8], [6.65, 5.89, 22.6], [4.75, 7.62, 23.49], [-0.95, 4.19, 17.53], [0.95, 5.0, 15.85]], "top_of_the_easiest_route_A": [[0.95, 2.61, 1.15], [2.85, 0.88, 1.79], [2.85, 0.83, 24.38], [0.95, 2.54, 25.02], [0.95, 0.02, 26.21], [4.75, 2.61, 1.15], [6.65, 0.88, 1.79], [6.65, 0.83, 24.38], [4.75, 2.54, 25.02], [4.75, 0.02, 26.21], [2.85, 6.86, 1.15], [4.75, 5.13, 1.79], [4.75, 5.08, 24.38], [2.85, 6.79, 25.02], [2.85, 4.27, 26.21], [8.55, 2.61, 1.15], [10.45, 0.88, 1.79], [10.45, 0.83, 24.38], [8.55, 2.54, 25.02], [8.55, 0.02, 26.21], [6.65, 6.86, 1.15], [8.55, 5.13, 1.79], [8.55, 5.08, 24.38], [6.65, 6.79, 25.02], [6.65, 4.27, 26.21], [-0.95, 3.46, 2.68], [0.95, 1.75, 3.56], [2.85, 0.08, 4.36], [-0.95, 2.64, 5.22], [0.95, 0.97, 6.08], [0.94, 3.53, 6.9], [2.84, 1.85, 7.76], [0.94, 0.17, 8.6], [0.94, 2.74, 9.45], [2.88, 1.03, 10.3], [-0.95, 3.66, 11.33], [0.95, 1.85, 11.9], [1.01, 3.96, 13.32], [0.95, 1.46, 14.31], [-0.95, 3.13, 15.04], [2.85, 0.67, 15.85], [0.97, 2.39, 16.75], [2.86, 1.56, 18.41], [0.95, 3.27, 19.28], [0.95, 0.73, 20.07], [-0.95, 2.44, 20.94], [0.95, 4.16, 21.81], [0.95, 1.61, 22.6], [-0.95, 3.35, 23.48], [2.85, 3.46, 2.68], [4.75, 1.75, 3.57], [6.65, 0.08, 4.37], [2.85, 2.64, 5.22], [4.75, 0.96, 6.1], [4.75, 3.54, 6.88], [6.65, 1.84, 7.78], [4.75, 0.16, 8.63], [4.73, 2.74, 9.41], [6.64, 1.0, 10.28], [2.82, 3.57, 11.27], [4.69, 1.88, 11.9], [4.74, 4.27, 13.12], [4.77, 1.47, 14.28], [2.89, 3.21, 14.97], [6.59, 0.64, 15.91], [4.76, 2.4, 16.73], [2.88, 4.08, 17.57], [6.65, 1.56, 18.43], [4.76, 3.27, 19.28], [4.75, 0.72, 20.07], [2.85, 2.44, 20.94], [4.75, 4.16, 21.81], [4.75, 1.61, 22.6], [2.85, 3.35, 23.48], [0.95, 7.7, 2.68], [2.85, 6.0, 3.57], [4.75, 4.33, 4.36], [0.95, 6.88, 5.24], [2.85, 5.21, 6.1], [2.85, 7.78, 6.88], [4.76, 6.1, 7.76], [2.85, 4.41, 8.63], [2.87, 6.99, 9.41], [4.72, 5.28, 10.3], [1.03, 7.94, 11.06], [2.91, 6.13, 11.9], [2.86, 8.52, 13.12], [2.83, 5.72, 14.28], [0.93, 7.44, 14.91], [4.74, 4.92, 15.85], [2.83, 6.65, 16.73], [0.96, 8.34, 17.53], [4.74, 5.81, 18.41], [2.84, 7.52, 19.28], [2.85, 4.97, 20.07], [0.95, 6.7, 20.95], [2.85, 8.41, 21.81], [2.85, 5.86, 22.6], [0.95, 7.6, 23.49], [6.65, 3.46, 2.68], [8.55, 1.75, 3.57], [10.45, 0.08, 4.37], [6.65, 2.64, 5.24], [8.55, 0.96, 6.12], [8.55, 3.53, 6.91], [10.45, 1.84, 7.78], [8.55, 0.17, 8.68], [8.55, 2.73, 9.49], [10.47, 1.0, 10.28], [6.56, 3.69, 11.06], [7.27, 1.99, 12.56], [8.55, 4.38, 12.99], [8.55, 1.34, 14.5], [6.67, 3.19, 14.91], [9.83, 1.99, 12.55], [8.55, 2.4, 16.79], [6.64, 4.09, 17.54], [10.45, 1.56, 18.43], [8.55, 3.28, 19.28], [8.55, 0.73, 20.08], [6.65, 2.44, 20.95], [8.55, 4.16, 21.81], [8.55, 1.61, 22.6], [6.65, 3.35, 23.49], [4.75, 7.71, 2.68], [6.65, 6.0, 3.56], [8.55, 4.32, 4.37], [4.75, 6.89, 5.22], [6.66, 5.22, 6.08], [6.66, 7.78, 6.9], [8.55, 6.1, 7.76], [6.66, 4.42, 8.6], [6.66, 6.99, 9.45], [8.55, 5.28, 10.31], [4.78, 7.82, 11.27], [6.66, 6.1, 11.9], [6.6, 8.21, 13.32], [6.64, 5.71, 14.31], [4.71, 7.46, 14.97], [8.55, 4.89, 15.85], [6.63, 6.64, 16.75], [4.72, 8.33, 17.57], [8.55, 5.81, 18.4], [6.65, 7.52, 19.28], [6.65, 4.98, 20.07], [4.75, 6.69, 20.94], [6.65, 8.41, 21.81], [6.65, 5.86, 22.6], [4.75, 7.6, 23.48], [-0.95, 4.08, 17.57], [1.01, 4.89, 15.91]]}, "run_times": ["search for forms and paths on the learned potential PET-MAD, 2 runs (149 to 151 atoms): 450 to 2,690 s each on 16 vCPUs (AMD EPYC).", "r²SCAN relaxations of forms, paths and saddles in the DFT code, 17 runs (149 to 151 atoms): 241 to 1,094 s each on 16 vCPUs (AMD EPYC, Intel Xeon).", "search for forms and paths on the learned potential PET-MAD, 12 runs (107 to 151 atoms): 2 to 1,868 s each on 8 vCPUs (AMD EPYC, Intel Xeon).", "r²SCAN single point, with a search for lower electronic states, in the DFT code, 23 runs (107 to 151 atoms): 33 to 75 s each on one H200.", "PBEsol stresses of the perfect crystal, for its lattice, in the DFT code (1 atoms): 6 s on 16 vCPUs (AMD EPYC).", "PBEsol single point, with a search for lower electronic states, in the DFT code, 8 runs (149 to 151 atoms): 24 to 33 s each on one H200.", "RPBE stresses of the perfect crystal, for its lattice, in the DFT code (1 atoms): 5 s on 16 vCPUs (AMD EPYC).", "RPBE single point, with a search for lower electronic states, in the DFT code, 8 runs (149 to 151 atoms): 25 to 30 s each on one H200.", "r²SCAN relaxations of forms, paths and saddles in the DFT code, 6 runs (107 to 109 atoms): 347 to 619 s each on 8 vCPUs (AMD EPYC).", "PBEsol single point, with a search for lower electronic states, in the DFT code, 5 runs (107 to 109 atoms): 139 to 403 s each on 8 vCPUs (AMD EPYC).", "RPBE single point, with a search for lower electronic states, in the DFT code, 5 runs (107 to 109 atoms): 245 to 458 s each on 8 vCPUs (AMD EPYC).", "r²SCAN single point, with a search for lower electronic states, in the DFT code, 2 runs (109 atoms): 35 to 36 s each on one H100."]}